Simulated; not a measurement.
{"formula": "Rb2LiRhF6", "space_group": "R-3m", "property": "Bader charges", "method": {"name": "r²SCAN, with Bader's analysis of the density", "program": "our DFT code", "known_error": "In our tests on over 100 crystals, our DFT code's and VASP's mean charges of an element differed by 0.01 e in the median, and by about 0.3 e at most, in perchlorates, where our DFT code's match a calculation with all the electrons."}, "notes": ["Sites are numbered by element in the order of the structure's list, and are given only where an element's atoms differ by 0.05 e or more.", "A Bader charge is not an oxidation state: in a salt it's usually smaller, and in an alloy it also counts how the atoms share the space.", "Our own script averages the atoms' charges, and gives any maximum of the density on a bond between two like atoms of a non-metal or metalloid to those atoms.", "The remaining notes are on the crystal's structure and ground state.", "In our tests on compounds of Rh, Ir, Pd, Pt or Au with oxygen or a halogen, the gap in r²SCAN was typically 30 to 50% narrower than HSE06's, which may itself be too wide."], "structure": {"cell": {"a": 5.874, "c": 28.83}, "sites": [["Rb", "6c", 0, 0, 0.1273], ["Rb", "6c", 0, 0, 0.2856], ["Li", "6c", 0, 0, 0.4053], ["Rh", "3a", 0, 0, 0], ["Rh", "3b", 0, 0, 0.5], ["F", "18h", 0.1517, 0.8483, 0.457], ["F", "18h", 0.1618, 0.8382, 0.039]], "relaxed_in": "r²SCAN", "starting_structure": "a guess, made by putting other elements into another crystal's structure, and relaxing or resizing it with learned potentials"}, "values": {"mean_charges_e": {"Rb": 0.91, "Li": 0.92, "Rh": 1.63, "F": -0.73}, "charges_of_unlike_sites_e": {"Rh1": 1.66, "Rh2": 1.6}, "mean_basin_volumes_Å3": {"Rb": 23.0, "Li": 3.0, "Rh": 11.6, "F": 13.8}}, "ground_state": {"method": "r²SCAN", "program": "our DFT code", "energy_above_hull_meV_per_atom": 0, "magnetic_order": "none"}, "run_times": {"this_property": ["Our DFT code, r²SCAN single point with Bader charges (20 atoms, 196 k-points): 41 s on 4 vCPUs (Intel Xeon)."]}}